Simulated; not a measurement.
{"formula": "MnRh3Al2", "space_group": "P-3m1", "property": "orbital make-up of the electronic states", "method": {"name": "r²SCAN, with Löwdin's projections of the states", "program": "our DFT code", "known_error": "In our tests on 61 crystals, our DFT code and VASP agreed within 0.05 eV on a centre and 1 point on a share nine times in ten, but another choice of orbitals often changes a share by 10 to 60% of itself, and typically moves a centre by 0.1 eV, or by 0.3 for an early metal's d and 0.7 for a metal's p."}, "notes": ["Our DFT code projects the states on free atoms' orbitals, made orthogonal by Löwdin's method, and our own script averages over energy, so counts and shares are approximate.", "A shell's centre is the mean energy of the middle 80% of its filled states, over all its element's atoms, and its marks are the means around their 10% and 90% points. Its count includes its share of the bonds, so a formally empty shell has one too.", "Energies are from the Fermi level, and states are counted down to −12 eV, or −17 for Al 3p. A shell may have gaps between its marks, so its centre is a mean and needn't be a level. Weight in a distant band can pull a mark far out, and the centre too.", "Densities of states are of both spins, and are converged to about 5%, except beside narrow peaks and in dips. Those at the Fermi level are averaged over about 0.1 eV, so beside a steep edge they take in its tail.", "The rest of the states lies in shells that aren't named, such as most elements' outer s, or in no orbital, as between the atoms. Most metals' empty p shells aren't projected on, so their neighbours' counts and shares take in part of that weight.", "The remaining notes are on the crystal's structure and ground state.", "r²SCAN can give a metal moments that are too large, or that the real one lacks, and can choose the wrong order."], "structure": {"cell": {"a": 4.234, "c": 5.205}, "sites": [["Mn", "1a", 0, 0, 0], ["Rh", "1b", 0, 0, 0.5], ["Rh", "2d", "1/3", "2/3", 0.1744], ["Al", "2d", "1/3", "2/3", 0.6727]], "relaxed_in": "r²SCAN", "starting_structure": "a guess, made by putting other elements into another crystal's structure, and relaxing or resizing it with learned potentials"}, "values": {"filled_shells": {"Mn 3d": {"electrons_per_atom": 5.5, "centre_eV": -2.78, "lower_mark_eV": -4.8, "upper_mark_eV": -0.9}, "Rh 4d": {"electrons_per_atom": 8.5, "centre_eV": -2.84, "lower_mark_eV": -5.0, "upper_mark_eV": -1.1}, "Al 3p": {"electrons_per_atom": 2.1, "centre_eV": -3.96, "lower_mark_eV": -6.8, "upper_mark_eV": -1.2}}, "states_at_the_fermi_level_per_eV_per_atom": 0.21, "mean_states_per_eV_per_atom_in_ranges_from_the_fermi_level": {"−1.5 to 0 eV": 0.71, "−0.3 to 0 eV": 0.38, "0 to 0.3 eV": 0.18, "0 to 1.5 eV": 0.33}, "shares_at_the_fermi_level_percent": {"Rh 4d": 50, "Mn 3d": 19, "Al 3p": 16, "the rest": 14}, "states_at_the_fermi_level_per_eV_per_atom_of_its_element": {"Mn 3d": 0.25, "Rh 4d": 0.21, "Al 3p": 0.11}}, "ground_state": {"method": "r²SCAN", "program": "our DFT code", "energy_above_hull_meV_per_atom": 0, "magnetic_order": "ferromagnetic"}, "notes_on_the_results": {"notes": ["Within 1.5 eV of the Fermi level the density of states, per eV and atom and averaged over about 0.1 eV, is highest (1.54) at the lower end of that range. Within 1.5 eV of the Fermi level it is lowest (0.14) at +0.40 eV."]}, "run_times": {"this_property": ["Our DFT code, r²SCAN single point with density of states (6 atoms, 700 k-points, 4,212-point k-mesh for the density of states, spin-polarised): 21 s on 16 vCPUs (AMD EPYC)."]}}